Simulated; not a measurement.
{"formula": "Sr2SiSe4", "space_group": "Pnma", "property": "effective masses", "method": {"name": "r²SCAN+rVV10 without spin–orbit coupling or phonons, as the bare bands' conductivity masses, averaged over each edge's carriers at 300 K", "program": "The DFT code and BoltzTraP2 26.3.1", "known_error": "In our tests against HSE06 with spin–orbit coupling, r²SCAN's mean masses were 8% off for the electrons of 12 semiconductors and 13% off for the holes of nine, which were mostly too light."}, "notes": ["A carrier's mass is the harmonic mean over directions.", "The distance to the next band is the least at one k-point, among the states within 0.1 eV of the edge.", "Coordinates of k are in the reciprocal axes of the conventional cell.", "The remaining notes are on the crystal's structure and ground state.", "The gap in r²SCAN+rVV10 is typically 20 to 30% too narrow, by our tests."], "structure": {"cell": {"a": 14.373, "b": 9.126, "c": 6.688}, "sites": [["Sr", "4a", 0, 0, 0], ["Sr", "4c", 0.2228, 0.25, 0.463], ["Si", "4c", 0.4043, 0.25, 0.8998], ["Se", "4c", 0.0522, 0.25, 0.726], ["Se", "4c", 0.4117, 0.25, 0.2377], ["Se", "8d", 0.1734, 0.553, 0.2711]], "relaxed_in": "r²SCAN+rVV10", "starting_structure": "a guess, made by putting other elements into another crystal's structure, and relaxing or resizing it with learned potentials"}, "values": {"electron_mass_mₑ": 0.95, "electron_masses_by_direction_mₑ": {"along c": 0.65, "along b": 0.68, "along a": 7.3}, "electron_density_of_states_mass_mₑ": 1.8, "effective_density_of_conduction_states_at_300_K_per_cm3": 6.3e+19, "conduction_bottom_at": "near k = (0.09, 0, 0.44)", "distance_to_the_next_conduction_band_eV": 0.0, "hole_mass_mₑ": 1.5, "hole_masses_by_direction_mₑ": {"along b": 1.1, "along c": 1.1, "along a": 5.6}, "hole_density_of_states_mass_mₑ": 2.5, "effective_density_of_valence_states_at_300_K_per_cm3": 9.8e+19, "valence_top_at": "near k = (0.09, 0, 0.44)", "distance_to_the_next_valence_band_eV": 0.0}, "ground_state": {"method": "r²SCAN+rVV10", "program": "dft", "energy_above_hull_meV_per_atom": 40, "magnetic_order": "none"}, "notes_on_the_results": {"notes": ["The remaining notes are on the crystal's structure and ground state.", "The crystal lies 40 meV per atom above another structure of this formula, one from our own calculations in space group P2_1."]}, "run_times": {"this_property": ["r²SCAN+rVV10 single point with band energies, 6 runs (28 atoms, 12 k-points): from 32 s (bands at 55 k-points) to 3.6 min (bands at 320 k-points) on 16 vCPUs, summing to 13 min.", "r²SCAN+rVV10 single point with band energies (28 atoms, 12 k-points, bands at 2 k-points): 48 s on 4 vCPUs (Intel Xeon).", "BoltzTraP2, band interpolation and Boltzmann transport (28 atoms, 14 bands, 389 irreducible k-points): 11 s on 4 vCPUs (AMD EPYC).", "Together these used 3.6 vCPU-hours."]}}